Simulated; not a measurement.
{"formula": "Rb2Tl2PdO6", "space_group": "C2/m", "property": "lattice thermal conductivity", "of": {"temperature_K": 300}, "method": {"name": "the phonons' Boltzmann equation with three-phonon, four-phonon and isotope scattering, and wave-like tunnelling between branches, on forces from r²SCAN", "program": "The DFT code, phono3py 4.13 and FourPhonon 1.3, with our own scripts for the force constants", "known_error": "In our test of r²SCAN near 300 K on 44 crystals that are bonded in three dimensions, it lay typically 13% above single crystals' measured values and 50% above polycrystals', and one in ten was off by a factor of 2."}, "notes": ["The crystal is taken as perfectly ordered, and any mixing of its elements on one kind of site, as in a solid solution, would usually lower the conductivity, and greatly if their masses differ widely.", "The conductivity is a mean over directions, for the perfect lattice as it is at 0 K, whether or not that survives to this temperature.", "The force constants were fitted to the forces in 128 randomly displaced supercells, with Born charges found by perturbation theory with r²SCAN.", "The strongest bonds set the cubic forces' share, which says little of a loosely held atom.", "The carriers' medians are weighted by the heat that each mode carries, and that of the free path needn't be the product of the other two. These medians follow whichever modes still carry the heat, so more scattering can raise them.", "Branches are counted from the lowest at each wavevector.", "The phonons' mesh has 810 wavevectors, and a listed mode's share of the heat is that of all its equivalent wavevectors together. The modes nearest Γ also stand for the longer waves that the mesh misses, so their shares, and those of the lowest frequencies, depend on the mesh.", "Tunnelling between branches is in the conductivity, and is left out of the shares of the heat and of the medians.", "Wavevectors q are in the reciprocal axes of the conventional cell.", "The vibrations are calculated without spin–orbit coupling, which can shift them with such heavy atoms.", "The remaining notes are on the crystal's structure and ground state.", "In our tests on compounds of Rh, Ir, Pd, Pt or Au with oxygen or a halogen, the gap in r²SCAN was typically 30 to 50% narrower than HSE06's, which may itself be too wide."], "caution": "Some of these results are doubtful; see the notes after them.", "values": {"conductivity_W_per_m_K": 2.8, "conductivity_by_axis_W_per_m_K": {"a": 3.5, "b": 3.1, "c": 2.0}, "principal_conductivities_W_per_m_K": [1.8, 3.1, 3.5], "isotopically_pure_conductivity_W_per_m_K": 2.8, "conductivity_in_100_nm_grains_W_per_m_K": 2.0, "conductivity_by_axis_within_one_100_nm_grain_W_per_m_K": {"a": 2.6, "b": 2.3, "c": 1.4}, "frequency_below_which_heat_is_carried_in_100_nm_grains_cm-1": {"50%": 60, "90%": 205}, "percent_of_heat_by_the_lowest_three_branches_in_100_nm_grains": 52, "lattice_thermal_diffusivity_mm2_per_s": 1.4, "isochoric_heat_capacity_MJ_per_m3_K": 2.07, "heat_carriers": {"median_free_path_nm": 23, "median_speed_km_per_s": 2.2, "median_lifetime_ps": 10, "percent_of_heat_capacity_that_carries_half_the_heat": 0.98}, "frequency_below_which_heat_is_carried_cm-1": {"50%": 43, "90%": 136}, "percent_of_heat_by_frequency_cm-1": {"0 to 50": 58, "50 to 100": 24, "100 to 150": 10, "150 to 200": 1, "200 to 250": 2, "250 to 300": 1, "over 300": 5}, "percent_of_heat_by_branch": {"1": 16, "2": 24, "3": 24, "4": 5, "5": 5, "6": 7, "7 to 33": 20}, "modes_that_carry_the_most_heat": [{"branch": 3, "at": "q = (1/9, 0, 0)", "equivalent_wavevectors": 2, "frequency_cm-1": 30, "speed_km_per_s": 4.5, "lifetime_ps": 46, "percent_of_heat": 3.6}, {"branch": 3, "at": "q = (0, 1/5, 0)", "equivalent_wavevectors": 2, "frequency_cm-1": 32, "speed_km_per_s": 4.4, "lifetime_ps": 43, "percent_of_heat": 3.5}, {"branch": 3, "at": "q = (1/9, 0, −1/9)", "equivalent_wavevectors": 2, "frequency_cm-1": 33, "speed_km_per_s": 4.5, "lifetime_ps": 29, "percent_of_heat": 2.1}, {"branch": 3, "at": "q = (1/9, 1/5, 0)", "equivalent_wavevectors": 4, "frequency_cm-1": 43, "speed_km_per_s": 4.0, "lifetime_ps": 20, "percent_of_heat": 2.1}, {"branch": 3, "at": "q = (1/9, 1/5, −1/9)", "equivalent_wavevectors": 4, "frequency_cm-1": 43, "speed_km_per_s": 3.9, "lifetime_ps": 19, "percent_of_heat": 1.9}, {"branch": 3, "at": "q = (0, 0, 1/9)", "equivalent_wavevectors": 2, "frequency_cm-1": 22, "speed_km_per_s": 3.7, "lifetime_ps": 42, "percent_of_heat": 1.8}, {"branch": 3, "at": "q = (0, 1/5, 1/9)", "equivalent_wavevectors": 4, "frequency_cm-1": 34, "speed_km_per_s": 4.0, "lifetime_ps": 17, "percent_of_heat": 1.8}, {"branch": 2, "at": "q = (0, 1/5, 1/9)", "equivalent_wavevectors": 4, "frequency_cm-1": 21, "speed_km_per_s": 2.6, "lifetime_ps": 40, "percent_of_heat": 1.8}], "heat_capacity_weighted_anharmonic_linewidth_percent_of_frequency": 2.3, "cubic_forces_at_classical_thermal_displacements_percent_of_harmonic": 17, "four_phonon_percent_of_heat_carrying_phonons_scattering": 11, "tunnelling_percent_of_conductivity": 5}, "structure": {"cell": {"a": 5.802, "b": 9.887, "c": 6.755, "beta": 106.86}, "sites": [["Rb", "4g", 0, 0.1696, 0], ["Tl", "4h", 0, 0.3348, 0.5], ["Pd", "2c", 0, 0, 0.5], ["O", "4i", 0.2365, 0, 0.3324], ["O", "8j", 0.2047, 0.149, 0.669]], "relaxed_in": "r²SCAN", "starting_structure": "a guess, made by putting other elements into another crystal's structure, and relaxing or resizing it with learned potentials"}, "ground_state": {"method": "r²SCAN", "program": "dft", "energy_above_hull_meV_per_atom": 0, "magnetic_order": "none"}, "notes_on_the_results": {"notes": ["The direction of the lowest principal value lies 4° from the normal to a and b.", "The conductivity would be 12% higher without four-phonon scattering, and unchanged in the relaxation-time approximation.", "Our own correction for the longest sound waves, which phono3py's mesh samples poorly, gives 13% of the conductivity.", "The grains' walls are taken to scatter every phonon. The conductivity in grains includes 0.16 W/(m K) of tunnelling, which was calculated again with the walls' scattering added to the modes' widths. The values by axis within one grain include tunnelling.", "Tunnelling isn't calculated again for the mean values without four-phonon scattering and with one isotope of each element, but is held at 0.15 W/(m K).", "By the fitted force constants, the lowest optical mode at Γ is 62 cm⁻¹, moving the atoms mostly along b, with 77% of its kinetic energy on Rb and 19% on Tl; and the lowest mode of the waves that double the cell, at q = (0, 0, 1/2), is 30 cm⁻¹, moving the atoms mostly along b, with 69% of its kinetic energy on Tl, 16% on Pd and 14% on O. Under 40 cm⁻¹ the fit can be off by tens of cm⁻¹, and can hide a weak instability. A mode can be low because its atoms are heavy, so these shares needn't show which atom is held most loosely.", "A separate calculation of its harmonic spectrum, by frozen waves, found no imaginary mode at its own wavevectors."]}, "run_times": {"this_property": ["Drawing of randomly displaced supercells: 2 s on 4 vCPUs (Intel Xeon).", "r²SCAN single point, 102 runs: from 4 s (44 atoms, 9 k-points) to 43 s (55 atoms, 12 k-points) on 16 vCPUs, summing to 24 min.", "r²SCAN single point, 30 runs: from 14 s (33 atoms, 9 k-points) to 64 s (44 atoms, 2×2×2 k-mesh) on 4 vCPUs (Intel Xeon), summing to 14 min.", "r²SCAN DFPT permittivity and Born charges with their ground state (11 atoms, 100 k-points, further k-points of its own for the field's response): 13 s on 16 vCPUs (AMD EPYC).", "phono3py and FourPhonon, phonon Boltzmann transport with three-phonon scattering and randomly sampled four-phonon processes, after a fit of force constants to given forces (11 atoms, 810 three-phonon q-points): 7.0 min on 16 vCPUs (Intel Xeon).", "Together these used 9.4 vCPU-hours."]}}